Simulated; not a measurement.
{"property": "wetting of a surface by a metal: the energies of its first pseudomorphic layers", "metal": "Au", "substrate": "bare ZrN(100)", "series": ["Whole layers on bare ZrN(100), by the metal", "Whole layers of Au, by the substrate"], "slab": "The slab was cut from the bulk crystal, with 8 atomic layers. The lowest 2 are held at the bulk's places. Its cell has 16 atoms. ", "method": "Plane-wave PAW DFT, with a dipole correction, a 15×15 k-mesh and 0.15 eV of Gaussian smearing, from which the energies are extrapolated to none. r²SCAN+rVV10 (cutoff 510 eV) chose the structures. PBEsol (510 eV), rev-vdW-DF2 (510 eV) and RPBE (510 eV) relaxed those again wherever they give a value, with no wider search. All are on r²SCAN+rVV10's lattice. In the DFT code each final energy had a search for lower electronic states with collinear spins, which doesn't try every magnetic order. There is no spin–orbit, zero-point or thermal term, and no vibrations were calculated. The free atom is in each method's lowest state, which needn't be the real atom's.", "search": "Each layer has one atom in the face's smallest cell. It was relaxed from several symmetric places on each of the lowest stacks so far. Each method then relaxed the best again from a shifted start with no symmetry, while the other places may be saddles. The face's smallest cell allows nothing with a longer period, such as a slightly denser or looser layer, a dislocation, a ripple, or an alloy or antiferromagnetic order within a layer, any of which could lie lower. The clean face is unreconstructed too, which favours wetting where the real one reconstructs.", "definitions": "A layer's energy is the best stack's with it less the best without it, for each atom, over the unstrained bulk metal. If the first is negative, a whole layer is lower than large islands on this bare surface, so the metal wets it in equilibrium. If it's positive, this pseudomorphic layer alone doesn't wet.", "known_errors": "This method missed our own mark against measurements. In r²SCAN+rVV10 the first layer's sign gave the observed growth in 29 of 35 pairs, and wrongly said 'wets' in 1 and 'does not wet' in 5, while guessing that metals alone are wetted gets 29. Most of the latter misses are cobalt's. Real growth needn't be in equilibrium, and no nitride or carbide was among those pairs. On twelve of their own faces, metals' layers, which should be zero, were within 0.04 eV of it (about 1% of their cohesive energies). The smallest cell can hold a layer that isn't stable. ", "layers'_energies_over_the_bulk_metal_eV": {"layer 1": {"r²SCAN+rVV10": 0.35, "PBEsol": 0.55, "rev-vdW-DF2": 0.26, "RPBE": 0.14}, "layer 2": {"r²SCAN+rVV10": 0.34, "PBEsol": 0.1, "rev-vdW-DF2": 0.3, "RPBE": 0.35}, "layer 3": {"r²SCAN+rVV10": -0.03, "PBEsol": 0.0, "rev-vdW-DF2": -0.03, "RPBE": -0.04}}, "agreement_on_the_sign": {"layer 1": "all 4 methods agree", "layer 2": "all 4 methods agree", "layer 3": "too close to tell, as a value is within 0.04 eV of zero"}, "first_layer's_change_of_the_surface_energy_J_per_m2": {"r²SCAN+rVV10": 0.53, "PBEsol": 0.85, "rev-vdW-DF2": 0.4, "RPBE": 0.21}, "first_layer's_binding_against_free_atoms_eV": {"r²SCAN+rVV10": 3.47, "PBEsol": 3.18, "rev-vdW-DF2": 3.11, "RPBE": 2.32}, "free_atom's_unpaired_electrons": {"r²SCAN+rVV10": 1.0, "PBEsol": 1.0, "rev-vdW-DF2": 1.0, "RPBE": 1.0}, "bulk_metal_cohesive_energy_eV": {"r²SCAN+rVV10": 3.82, "PBEsol": 3.73, "rev-vdW-DF2": 3.37, "RPBE": 2.46}, "in_r²SCAN+rVV10": {"surface_cell_ang": [[2.693, -1.795], [1.795, 2.693]], "bulk_metal": "fcc, with a = 4.101 Å", "principal_strains_of_the_layers_percent": {"against its own fcc (100)": [11.6, 11.6], "against bcc (100) at the same volume per atom": [-0.6, -0.6]}, "clean_slab": {"work_function_eV": 2.23}, "with 1 layer": {"neighbours_beneath_from_the_first_layer_up": ["2 Zr at 2.86 Å and 2 N at 3.10 Å"], "top_layer's_other_places_over_this_one_eV": {"1 Zr at 2.66 Å, and straight above Zr at a depth of 2.66 Å": 0.08, "1 N at 2.58 Å, and straight above N at a depth of 2.58 Å": 0.27}, "bader_charges_from_the_first_layer_up_e": [-0.47], "Hirshfeld_moments_from_the_first_layer_up_muB": [0.0], "top_layer's_d_band_centre_within_-10_to_8_eV_of_the_Fermi_level_eV": -3.35, "work_function_eV": 4.58, "atoms_ang": ["Zr 0.000 0.000 2.000", "N 2.244 0.449 2.000", "N 0.000 0.000 4.289", "Zr 2.244 0.449 4.289", "Zr 0.000 0.000 6.589", "N 2.244 0.449 6.580", "N 0.000 0.000 8.868", "Zr 2.244 0.449 8.869", "Zr 0.000 0.000 11.160", "N 2.244 0.449 11.165", "N 0.000 0.000 13.428", "Zr 2.244 0.449 13.455", "Zr 0.000 0.000 15.739", "N 2.244 0.449 15.835", "Zr 2.244 0.449 18.191", "N 0.000 0.000 17.896", "Au 1.346 -0.898 20.545"]}, "with 2 layers": {"neighbours_beneath_from_the_first_layer_up": ["1 N at 2.33 Å, and straight above N at a depth of 2.33 Å", "4 Au at 2.75 Å, and straight above Zr at a depth of 3.68 Å"], "bader_charges_from_the_first_layer_up_e": [-0.24, -0.07], "Hirshfeld_moments_from_the_first_layer_up_muB": [0.0, 0.0], "top_layer's_d_band_centre_within_-10_to_8_eV_of_the_Fermi_level_eV": -3.62, "work_function_eV": 4.72, "atoms_ang": ["Zr 0.000 0.000 2.000", "N 2.244 0.449 2.000", "N 0.000 0.000 4.289", "Zr 2.244 0.449 4.289", "Zr 0.000 0.000 6.589", "N 2.244 0.449 6.581", "N 0.000 0.000 8.865", "Zr 2.244 0.449 8.870", "Zr 0.000 0.000 11.153", "N 2.244 0.449 11.166", "N 0.000 0.000 13.420", "Zr 2.244 0.449 13.453", "Zr 0.000 0.000 15.699", "N 2.244 0.449 15.832", "Zr 2.244 0.449 18.087", "N 0.000 0.000 17.911", "Au 0.000 0.000 20.239", "Au 2.244 0.449 21.766"]}, "with 3 layers": {"neighbours_beneath_from_the_first_layer_up": ["1 N at 2.34 Å, and straight above N at a depth of 2.34 Å", "4 Au at 2.81 Å, and straight above Zr at a depth of 3.78 Å", "4 Au at 2.80 Å and 1 Au at 3.24 Å, and straight above Au at a depth of 3.24 Å"], "bader_charges_from_the_first_layer_up_e": [-0.28, 0.01, -0.05], "Hirshfeld_moments_from_the_first_layer_up_muB": [0.0, 0.0, 0.0], "top_layer's_d_band_centre_within_-10_to_8_eV_of_the_Fermi_level_eV": -3.35, "work_function_eV": 5.02, "atoms_ang": ["Zr 0.000 0.000 2.000", "N 2.244 0.449 2.000", "N 0.000 0.000 4.289", "Zr 2.244 0.449 4.289", "Zr 0.000 0.000 6.591", "N 2.244 0.449 6.580", "N 0.000 0.000 8.866", "Zr 2.244 0.449 8.871", "Zr 0.000 0.000 11.154", "N 2.244 0.449 11.168", "N 0.000 0.000 13.421", "Zr 2.244 0.449 13.456", "Zr 0.000 0.000 15.702", "N 2.244 0.448 15.836", "Zr 2.244 0.448 18.101", "N 0.000 0.000 17.911", "Au -0.001 -0.001 20.250", "Au 2.244 0.448 21.882", "Au 4.488 0.897 23.487"]}}, "run_times": ["r²SCAN+rVV10 relaxation of a clean slab (16 atoms): 335 s on 16 vCPUs (Intel Xeon).", "r²SCAN+rVV10 relaxation of whole layers, with the search for lower states, in the DFT code, 9 runs (17 to 19 atoms): 122 to 739 s each on 16 vCPUs (AMD EPYC, Intel Xeon).", "r²SCAN+rVV10 relaxation of whole layers from a shifted start, with no symmetry, in the DFT code, 7 runs (17 to 19 atoms): 84 to 401 s each on 16 vCPUs (AMD EPYC, Intel Xeon).", "PBEsol relaxation of a clean slab (16 atoms): 60 s on 16 vCPUs (Intel Xeon).", "PBEsol relaxation of whole layers, with the search for lower states, in the DFT code, 3 runs (17 to 19 atoms): 56 to 221 s each on 16 vCPUs (AMD EPYC).", "PBEsol relaxation of whole layers from a shifted start, with no symmetry, in the DFT code, 3 runs (17 to 19 atoms): 140 to 175 s each on 16 vCPUs (Intel Xeon).", "rev-vdW-DF2 relaxation of a clean slab (16 atoms): 21 s on 16 vCPUs (AMD EPYC).", "rev-vdW-DF2 relaxation of whole layers, with the search for lower states, in the DFT code, 3 runs (17 to 19 atoms): 95 to 267 s each on 16 vCPUs (AMD EPYC).", "rev-vdW-DF2 relaxation of whole layers from a shifted start, with no symmetry, in the DFT code, 3 runs (17 to 19 atoms): 110 to 216 s each on 16 vCPUs (AMD EPYC, Intel Xeon).", "RPBE relaxation of a clean slab (16 atoms): 52 s on 16 vCPUs (Intel Xeon).", "RPBE relaxation of whole layers, with the search for lower states, in the DFT code, 3 runs (17 to 19 atoms): 173 to 274 s each on 16 vCPUs (AMD EPYC, Intel Xeon).", "RPBE relaxation of whole layers from a shifted start, with no symmetry, in the DFT code, 3 runs (17 to 19 atoms): 85 to 146 s each on 16 vCPUs (AMD EPYC, Intel Xeon).", "r²SCAN+rVV10 single point of a clean slab, with the search for lower states, in the DFT code (16 atoms): 161 s on 16 vCPUs (AMD EPYC).", "r²SCAN+rVV10 states of a free atom in the DFT code (1 atoms): 33 s on 8 vCPUs (AMD EPYC).", "r²SCAN+rVV10 relaxation of a bulk metal in the DFT code (1 atoms): 11 s on 8 vCPUs (AMD EPYC).", "PBEsol single point of a clean slab, with the search for lower states, in the DFT code (16 atoms): 219 s on 16 vCPUs (Intel Xeon).", "PBEsol states of a free atom in the DFT code (1 atoms): 11 s on 8 vCPUs (AMD EPYC).", "PBEsol relaxation of a bulk metal in the DFT code (1 atoms): 8 s on 8 vCPUs (AMD EPYC).", "rev-vdW-DF2 single point of a clean slab, with the search for lower states, in the DFT code (16 atoms): 340 s on 16 vCPUs (Intel Xeon).", "rev-vdW-DF2 states of a free atom in the DFT code (1 atoms): 26 s on 8 vCPUs (AMD EPYC).", "rev-vdW-DF2 relaxation of a bulk metal in the DFT code (1 atoms): 9 s on 8 vCPUs (AMD EPYC).", "RPBE single point of a clean slab, with the search for lower states, in the DFT code (16 atoms): 247 s on 16 vCPUs (Intel Xeon).", "RPBE states of a free atom in the DFT code (1 atoms): 12 s on 8 vCPUs (AMD EPYC).", "RPBE relaxation of a bulk metal in the DFT code (1 atoms): 10 s on 8 vCPUs (AMD EPYC)."]}